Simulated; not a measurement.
{"formula": "MnTi4S8", "space_group": "C2/m", "property": "magnetic ground state among collinear orders", "method": {"name": "r²SCAN", "program": "dft", "known_error": "On metals of V to Ni other than oxides and halides in our tests, it told rightly whether a magnet has a net moment or is an antiferromagnet in 82 of 96, made strong magnets' net moments 14% too large on average, and gave moments to 13 of 22 that have no magnetic order. Its competing phases and elements may have used one too. Put on one zero, their energies agreed within 0.13 meV per atom in nine of ten, but about one magnetic run in fifty ended in another state."}, "notes": ["The moments are spins alone, and a site's is that within a sphere whose radius is about 0.4 of its atom's shortest bond.", "A label such as Ti1 counts that element's sites, in the structure's order.", "Moments that are too large can reverse the polarisation's sign, as they do in iron.", "In our tests r²SCAN made most magnetic metals' net moments too large, a few by over half. A weak moment can be several times too large, and even a large one may not be real.", "Without a U, r²SCAN can turn an insulating sulfide or selenide with moments into a metal, as r²SCAN did GaV₄S₈ in our tests, though most such metals had no gap in HSE06 either."], "caution": "Some of these results are doubtful; see the notes after them.", "values": {"magnetic_order": "ferrimagnetic", "kind_of_order_is_decided_in_this_method": false, "net_moment_μB_per_formula_unit": 3.25, "magnetisation_T": 0.16, "site_moments_μB": {"Mn": 4.06, "Ti1": -0.2, "Ti2": -0.27}, "spin_polarisation_at_fermi_level_percent": -54, "list_of_orders": [{"order": "parallel spins on Mn with Ti2 opposed", "energy_meV_per_magnetic_atom": 0}, {"order": "spins opposed in 1/5 of the Mn–Mn pairs at 6.87 Å", "energy_meV_per_magnetic_atom": 3.7}, {"order": "spins opposed in 2/5 of the Mn–Mn pairs at 6.87 Å", "energy_meV_per_magnetic_atom": 28}, {"order": "spins opposed in 3/5 of the Mn–Mn pairs at 6.87 Å", "energy_meV_per_magnetic_atom": 30}]}, "structure": {"cell": {"a": 11.897, "b": 6.875, "c": 8.363, "beta": 134.78}, "sites": [["Mn", "2a", 0, 0, 0], ["Ti", "4h", 0, 0.2594, 0.5], ["Ti", "4i", 0.2585, 0, 0.0061], ["S", "4i", 0.031, 0, 0.3302], ["S", "4i", 0.4617, 0, 0.6664], ["S", "8j", 0.2132, 0.2478, 0.1691]], "relaxed_in": "r²SCAN", "starting_structure": "a guess, made by putting other elements into another crystal's structure, and relaxing or resizing it with learned potentials"}, "ground_state": {"method": "r²SCAN", "program": "dft", "energy_above_hull_meV_per_atom": 0}, "notes_on_the_results": {"notes": ["By their coarse meshes of k-points, the list's energies can be several meV off.", "The polarisation is averaged over about 0.1 eV, and is negative since it favours the minority spin.", "The magnetic order is undecided, since the lowest states are too close to rank with confidence. One of them has opposed spins and no net moment, and the values are for another.", "This is the lowest state found from six collinear starts. The list's distances and energies, per Mn, are from rougher runs with fewer k-points, on the structure relaxed from parallel spins. With the two compared states relaxed and with the full k-points, the best other state whose large spins aren't parallel lies 1.8 meV per Mn higher. The best other state turns over less often than the simplest orders do, as with two layers up and two down, or unevenly, as with one spin in four. Against parallel spins, the lowest of the simplest lies at +24 meV per Mn with the full k-points. The list leaves out further states, from +49 up.", "It isn't a half-metal: the majority spin has a gap of 0.17 eV, but the Fermi level lies 0.25 eV above it."]}}